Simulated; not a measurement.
{"property": "segregation of a dopant, solute or vacancy to a planar fault", "host": "Pt", "host_structure": "fcc", "fault": "top of the slip by 1/6[1 1 -2] on (1 1 1)", "guest": "Sn on a site of Pt", "series": ["Guests on sites of Pt at the top of the slip by 1/6[1 1 -2] on (1 1 1) in fcc Pt"], "definition": "A segregation energy is that of the cell with the guest at a site, less that with it at the reference, 10.3 Å from the fault's middle. A negative one means that the fault binds the guest. The crystal has slipped by 0.88 of the vector, where its energy is highest, so a negative one lowers the barrier to slip.", "method": "r²SCAN, with plane waves and PAW, in a fixed periodic cell of 120 sites, in which the faults lie 23 Å apart and the guest 9.7 Å from its images. The learned potential PET-MAD, which knows no charge, relaxed 15 starts, with the guest or its neighbours pushed off each site. r²SCAN relaxed every atom, from each ideal site, keeping each start's symmetry, with each atomic plane's centre held sideways. The plane waves faded out smoothly about a cutoff of 570 eV, with Gaussian smearing of 0.2 eV, and energies are taken to zero width. It was relaxed on 4×4×1 k-points, and its energy is on 7×7×2. The DFT code's search for lower electronic states ran on each final structure, on the coarser mesh, and included magnetic ones. PBEsol and RPBE repeated the main sites as single points on r²SCAN's structures, at 330 and 330 eV. The structures were scaled by 0.994 for PBEsol and 1.013 for RPBE, which brings the pure host to that functional's own volume. There is no spin–orbit coupling, and no vibration or temperature. Neighbours are listed out to 3.40 Å, or to 1.22 times the nearest one's distance if that is more.", "known_errors": "These segregation energies haven't been checked against measurements. Wider or longer cells, or denser k-meshes, moved the energies of ten substitutional solutes in nonmagnetic elemental metals by 0.005 eV (5%) on average, and at most by 0.02. Larger cells weren't tried in compounds. A search with three times the starts and no symmetry changed one of 13 cases drawn at random, none of them an interstitial, by over 0.01 eV. That was Ni in TiN, by 0.06, which can leave its site in several directions. A metal's expansion is an estimate, corrected by the finer mesh's stress and a guessed stiffness, and can differ by 0.05 Å from its relaxed structure's.", "segregation_energy_on_the_site_nearest_the_fault's_middle_eV": {"r2SCAN": -0.138, "PBEsol": -0.153, "RPBE": -0.137}, "agreement": "The methods agree on the sign. They span 0.016, or 11% of their mean size.", "sites": [{"height_ang": -1.17, "segregation_energy_eV": {"r2SCAN": -0.138, "PBEsol": -0.153, "RPBE": -0.137}, "r2SCAN": {"without_the_guest": {"neighbours_ang": "8 Pt at 2.787, 3 Pt at 2.806, 1 Pt at 2.950", "bader_charge_e": -0.01}, "neighbours_ang": "2 Pt at 2.776, 4 Pt at 2.790, 1 Pt at 2.812, 1 Pt at 2.817, 1 Pt at 2.828, 2 Pt at 2.836, 1 Pt at 2.934", "move_off_the_site_ang": 0.04, "bader_charge_e": 1.28, "segregation_on_the_coarser_mesh_eV": -0.123}}, {"height_ang": -3.47, "segregation_energy_eV": {"r2SCAN": -0.088, "PBEsol": -0.089, "RPBE": -0.081}, "r2SCAN": {"without_the_guest": {"neighbours_ang": "3 Pt at 2.782, 6 Pt at 2.787, 3 Pt at 2.806", "bader_charge_e": 0.01}, "neighbours_ang": "3 Pt at 2.787, 5 Pt at 2.794, 1 Pt at 2.800, 2 Pt at 2.822, 1 Pt at 2.826", "move_off_the_site_ang": 0.06, "bader_charge_e": 1.31, "segregation_on_the_coarser_mesh_eV": -0.076}}, {"height_ang": -5.74, "segregation_energy_eV": {"r2SCAN": -0.004}, "r2SCAN": {"without_the_guest": {"neighbours_ang": "6 Pt at 2.784, 6 Pt at 2.787", "bader_charge_e": 0.0}, "neighbours_ang": "3 Pt at 2.787, 7 Pt at 2.792, 2 Pt at 2.796", "move_off_the_site_ang": 0.0, "bader_charge_e": 1.32, "segregation_on_the_coarser_mesh_eV": -0.003}}, {"height_ang": -8.01, "segregation_energy_eV": {"r2SCAN": 0.005}, "r2SCAN": {"without_the_guest": {"neighbours_ang": "12 Pt at 2.786", "bader_charge_e": 0.0}, "neighbours_ang": "9 Pt at 2.792, 3 Pt at 2.796", "move_off_the_site_ang": 0.01, "bader_charge_e": 1.31, "segregation_on_the_coarser_mesh_eV": 0.001}}, {"height_ang": -10.29, "role": "the reference", "stands_at_eV": 0.0, "r2SCAN": {"without_the_guest": {"neighbours_ang": "12 Pt at 2.787", "bader_charge_e": 0.0}, "neighbours_ang": "9 Pt at 2.794, 3 Pt at 2.798", "move_off_the_site_ang": 0.0, "bader_charge_e": 1.31}}], "change_in_the_fault's_energy_for_each_percent_of_those_sites_mJ_per_m2": {"about": "It's an estimate for dilute guests spread at random, with no segregation. One part sums the energies on the 6 atomic planes of Pt nearest the fault, and is uncertain by about 0.7, from the reference alone. The other is from the fault's own stress, as each per cent changes the lattice by +0.08%, taken as alike along all axes.", "r2SCAN": -7.5, "its_parts": {"from_the_sites": -11.0, "from_the_lattice": 3.5}}, "relaxation_volume_at_the_reference_from_the_cell's_pressure_r2SCAN_ang3": 3.7, "clean_fault_r2SCAN": {"energy_mJ_per_m2": 338, "expansion_along_the_normal_ang": 0.09, "volume_for_each_site_ang3": 15.37}, "perfect_crystal_r2SCAN": {"space_group": "Fm-3m (225)", "unstrained_cell_to_which_the_indices_refer": {"a_ang": 3.942, "b_ang": 3.942, "c_ang": 3.942, "alpha": 90.0, "beta": 90.0, "gamma": 90.0}, "bulk_modulus_at_fixed_shape_and_sites_GPa": 271}, "structures_r2SCAN": {"about": "The atoms are those nearest the guest, in Å from it, with z along the fault's normal.", "cell_ang": [[8.361, -4.827, 0.0], [0.0, 9.655, 0.0], [-0.167, 1.513, 22.847]], "at_a_height_of_-1.17_ang": ["Sn 0.000 0.000 0.000", "Pt 1.267 -0.904 2.298", "Pt -0.147 1.547 2.302", "Pt -1.381 -2.422 -0.045", "Pt -2.789 0.011 -0.044", "Pt -1.387 2.420 -0.039", "Pt 1.404 -2.413 -0.044", "Pt 1.423 2.425 -0.040", "Pt 2.817 0.016 -0.043", "Pt -1.381 -0.799 -2.335", "Pt 0.016 1.614 -2.329", "Pt 1.408 -0.798 -2.331", "Pt -1.569 -0.909 2.307", "Pt 2.636 1.521 2.302", "Pt -2.784 1.622 -2.350", "Pt 0.014 -3.227 -2.351", "Pt 2.813 1.622 -2.348", "Pt -2.940 1.514 2.300", "Pt -0.156 -3.306 2.300", "Pt -0.151 -0.090 4.595", "Pt 1.239 3.946 2.300", "Pt 4.037 -0.903 2.299", "Pt -4.156 -2.402 -0.053", "Pt -1.551 3.937 2.300", "Pt 2.636 -3.314 2.298", "Pt -4.173 2.426 -0.050", "Pt 0.016 -4.830 -0.048", "Pt -4.163 -0.792 -2.354", "Pt -2.767 -3.211 -2.354", "Pt -1.381 4.021 -2.352"], "at_the_reference": ["Sn 0.000 0.000 0.000", "Pt 1.396 2.418 0.003", "Pt 2.792 -0.001 0.001", "Pt -2.792 -0.001 0.002", "Pt -1.396 2.418 0.003", "Pt -1.397 -2.420 0.001", "Pt 1.396 -2.420 0.001", "Pt 0.000 1.613 -2.283", "Pt 1.398 -0.808 -2.283", "Pt -1.398 -0.807 -2.283", "Pt 1.397 0.805 2.286", "Pt -0.001 -1.615 2.285", "Pt -1.398 0.805 2.286", "Pt 2.798 1.616 -2.283", "Pt -2.798 1.615 -2.282", "Pt 0.000 -3.233 -2.283", "Pt 2.799 -1.617 2.285", "Pt 0.000 3.231 2.287", "Pt -2.799 -1.617 2.285", "Pt -1.397 4.017 -2.280", "Pt 2.780 3.218 2.283", "Pt 4.177 -0.800 -2.281", "Pt 4.180 2.413 0.002", "Pt 2.781 -3.219 -2.280", "Pt -4.176 0.800 2.283", "Pt -2.781 -3.219 -2.280", "Pt 0.000 4.827 0.003", "Pt -4.180 2.413 0.002", "Pt -2.780 3.217 2.283", "Pt 0.000 -1.611 -4.552"]}, "run_times": ["r²SCAN relaxation of the perfect crystal, in the DFT code (1 atoms): 16 s on 8 vCPUs (AMD EPYC).", "r²SCAN single points of the perfect crystal, in the DFT code (10 atoms): 279 s on 8 vCPUs (AMD EPYC).", "r²SCAN relaxations and single points along a slip, in the DFT code, 2 runs (10 atoms): 552 to 7,448 s each on 16 vCPUs (Intel Xeon, Intel Xeon 6975P-C).", "a search of a guest's sites and forms on the learned potential PET-MAD (120 atoms): 62 s on 16 vCPUs (AMD EPYC).", "r²SCAN runs of the wide cell without a guest, in the DFT code, 2 runs (120 atoms): 476 to 2,115 s each on 16 vCPUs (Intel Xeon 6975P-C, Intel Xeon Platinum 8488C).", "r²SCAN relaxation and single point of a guest at one site, in the DFT code, 2 runs (120 atoms): 89 to 94 s each on one H100.", "r²SCAN relaxation and single point of a guest at one site, in the DFT code, 3 runs (120 atoms): 1,642 to 2,318 s each on 32 vCPUs (AMD EPYC, AMD EPYC 9755).", "PBEsol search for the perfect crystal's volume, in the DFT code (1 atoms): 5 s on 8 vCPUs (AMD EPYC).", "PBEsol single points on r²SCAN's structures, in the DFT code, 3 runs (120 atoms): 894 to 1,448 s each on 16 vCPUs (AMD EPYC 9755, Intel Xeon Platinum 8375C).", "RPBE search for the perfect crystal's volume, in the DFT code (1 atoms): 5 s on 8 vCPUs (AMD EPYC).", "RPBE single points on r²SCAN's structures, in the DFT code, 3 runs (120 atoms): 913 to 1,093 s each on 16 vCPUs (AMD EPYC 9755, Intel Xeon 6975P-C)."]}